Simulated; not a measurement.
{"formula": "Sr2PtSi2", "space_group": "C2/m", "property": "Bader charges", "method": {"name": "r²SCAN, with Bader's analysis of the density", "program": "our DFT code", "known_error": "In our tests on over 100 crystals, our DFT code's and VASP's mean charges of an element differed by 0.01 e in the median, and by about 0.3 e at most, in perchlorates, where our DFT code's match a calculation with all the electrons."}, "notes": ["Sites are numbered by element in the order of the structure's list, and are given only where an element's atoms differ by 0.05 e or more.", "A Bader charge is not an oxidation state: in a salt it's usually smaller, and in an alloy it also counts how the atoms share the space.", "Our own script averages the atoms' charges, and gives any maximum of the density on a bond between two like atoms of a non-metal or metalloid to those atoms.", "Electrons between the atoms, as in an electride, count as an atom's unless the density has a maximum there.", "The values leave out spin–orbit coupling."], "caution": "The crystal's structure or ground state is in some doubt; see the notes after the results.", "values": {"mean_charges_e": {"Sr": 1.33, "Pt": -1.81, "Si": -0.43}, "charges_of_unlike_sites_e": {"Sr1": 1.36, "Sr2": 1.3, "Si1": 0.19, "Si2": -1.04}, "mean_basin_volumes_Å3": {"Sr": 20.2, "Pt": 29.4, "Si": 26.1}}, "structure": {"cell": {"a": 11.711, "b": 4.37, "c": 10.8, "beta": 118.05}, "sites": [["Sr", "4i", -0.0044, 0, 0.334], ["Sr", "4i", 0.1894, 0, 0.1054], ["Pt", "4i", 0.2895, 0, 0.6618], ["Si", "4i", 0.3021, 0, 0.4375], ["Si", "4i", 0.4987, 0, 0.1134]], "relaxed_in": "r²SCAN", "starting_structure": "a guess, made by putting other elements into a known structure and scaling its cell"}, "ground_state": {"method": "r²SCAN", "program": "our DFT code", "energy_above_hull_meV_per_atom": 132, "magnetic_order": "none"}, "notes_on_the_results": {"notes": ["The remaining notes are on the crystal's structure and ground state.", "The crystal's relaxation moved far from the starting structure."]}, "run_times": {"this_property": ["Our DFT code, r²SCAN single point with Bader charges (10 atoms, 432 k-points): 14 s on 16 vCPUs (AMD EPYC)."]}}